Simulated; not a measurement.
{"formula": "Ba2BeAs2", "space_group": "Ibam", "property": "orbital make-up of the electronic states", "method": {"name": "r²SCAN+rVV10, with Löwdin's projections of the states", "program": "our DFT code", "known_error": "In our tests on 61 crystals, our DFT code and VASP agreed within 0.05 eV on a centre and 1 point on a share nine times in ten, but another choice of orbitals often changes a share by 10 to 60% of itself, and typically moves a centre by 0.1 eV, or by 0.3 for an early metal's d and 0.7 for a metal's p."}, "notes": ["Our DFT code projects the states on free atoms' orbitals, made orthogonal by Löwdin's method, and our own script averages over energy, so counts and shares are approximate.", "A shell's centre is the mean energy of the middle 80% of its filled states, over all its element's atoms, and its marks are the means around their 10% and 90% points. Its count includes its share of the bonds, so a formally empty shell has one too.", "Energies are from the valence-band top, and states are counted down to −17 eV. A shell may have gaps between its marks, so its centre is a mean and needn't be a level. Weight in a distant band can pull a mark far out, and the centre too.", "The shares of the highest filled and the lowest empty state are means over any states that are degenerate with them. Those within 0.3 eV can differ, since a flatter band nearby can outweigh that state.", "The rest of the states lies in shells that aren't named, such as most elements' outer s, or in no orbital, as between the atoms. Most metals' empty p shells aren't projected on, so their neighbours' counts and shares take in part of that weight.", "The empty d shell of Ba is projected on for the shares, and not for the counts.", "The d shell of Ba is wide enough to take in part of the neighbours' states, so its weight in the filled states can be too high.", "These states are calculated without spin–orbit coupling, which would split Ba 5p."], "caution": "The crystal's structure or ground state is in some doubt; see the notes after the results.", "values": {"filled_shells": {"Ba 5p": {"electrons_per_atom": 6.0, "centre_eV": -13.43, "lower_mark_eV": -13.8, "upper_mark_eV": -12.6}, "As 4s": {"electrons_per_atom": 1.6, "centre_eV": -9.76, "lower_mark_eV": -11.1, "upper_mark_eV": -7.6}, "As 4p": {"electrons_per_atom": 4.5, "centre_eV": -1.76, "lower_mark_eV": -3.7, "upper_mark_eV": -0.5}}, "shares_within_0.3_eV_of_the_valence_band_top_percent": {"As 4p": 84, "Ba 5d": 8, "As 4s": 1, "the rest": 8}, "shares_within_0.3_eV_of_the_conduction_band_bottom_percent": {"Ba 5d": 89, "As 4p": 6, "the rest": 5}, "shares_of_the_highest_filled_state_percent": {"As 4p": 87, "Ba 5d": 2, "the rest": 11}, "shares_of_the_lowest_empty_state_percent": {"Ba 5d": 95, "As 4p": 3, "the rest": 2}}, "structure": {"cell": {"a": 6.778, "b": 13.286, "c": 6.303}, "sites": [["Ba", "8j", 0.1963, 0.3613, 0], ["Be", "4a", 0, 0, 0.25], ["As", "8j", 0.1855, 0.1002, 0]], "relaxed_in": "r²SCAN+rVV10", "starting_structure": "a guess, made by putting other elements into another crystal's structure, and relaxing or resizing it with learned potentials"}, "ground_state": {"method": "r²SCAN+rVV10", "program": "our DFT code", "energy_above_hull_meV_per_atom": 0, "magnetic_order": "none"}, "notes_on_the_results": {"notes": ["The highest energy at which Ba 5p holds most of the states is −13.15 eV, and the next band begins 2.45 eV above that.", "The remaining notes are on the crystal's structure and ground state.", "At its size, the gap in r²SCAN+rVV10 is typically 20 to 40% too narrow, by our tests, and can be under half the real one."]}, "run_times": {"this_property": ["Our DFT code, r²SCAN+rVV10 single point with density of states, 2 runs (10 atoms, 5×5×5 k-mesh, 10×10×10 k-mesh for the density of states): 24 to 43 s each on 16 vCPUs.", "Of these, the runs added for the analysis of the shells (methods run: r²SCAN+rVV10) used 11 vCPU-minutes.", "Of these, the runs added for the analysis of the band edges (methods run: r²SCAN+rVV10) used 6.4 vCPU-minutes.", "A calculation may also rest on runs that weren't added for it."]}}